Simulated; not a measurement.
{"series": "Adsorption of the dimethylaminosilanes on hydroxylated wurtzite ZnO(0001), with 5.6 bridging OH per nm²", "what_changes": "the number of amino groups", "about": "These values are gathered from the members' own records, and the series may have further members that aren't given here. A pair of members is compared in the methods that have both. The methods disagree on it if two put it in opposite orders, each by more than any stated margin, and it's otherwise too close to tell if one is within that margin. Signs are counted likewise. A percentage is null where the mean size is within the margin. Agreement between methods doesn't show that they're right.", "quantities": [{"quantity": "adsorption energy, in eV", "methods_and_checks": ["Plane-wave PAW DFT, with one adsorbate in a periodic slab's cell. A learned potential proposed the poses, r²SCAN+rVV10 relaxed the best, and the other functionals took its lowest structure, which they relaxed again on metals and left as it was elsewhere, so another form may be lower in them. Each value is for the lowest structure found in which the adsorbate stays whole, counted from the clean slab and the free adsorbate, and is negative for binding. A member that reacted in every start, or in effect in its lowest structure, is missing. Reactions weren't searched for and no barrier was calculated, so a member with no remark on a lower product may be only metastable too. Members can also differ in their cell, as each one's coverage shows, and unlike surfaces in their slab's thickness and in how fully they're ended."], "members": [{"member": "SiH4", "note": "0.9 per nm²; Si bonded to the surface's O at 1.69 Å, with 3 Zn–O bonds of the slab opened; the search also met a lower product of a reaction, at -1.35 eV in r²SCAN+rVV10; its class is unchecked against measurements", "r²SCAN+rVV10": -0.86, "rev-vdW-DF2": -0.65, "RPBE-D3": -0.76, "HSE06-D3": -0.94, "ωB97M-V": -0.63}, {"member": "SiH3(NMe2)", "note": "0.9 per nm²; Si bonded to the surface's O at 1.72 Å, with 6 Zn–O bonds of the slab opened; its class is unchecked against measurements", "r²SCAN+rVV10": -1.84, "rev-vdW-DF2": -1.49, "RPBE-D3": -1.77, "HSE06-D3": -1.91, "ωB97M-V": -1.69}, {"member": "SiH(NMe2)3", "note": "0.9 per nm²; Si bonded to the surface's O at 1.75 Å, with 3 Zn–O bonds of the slab opened; its class is unchecked against measurements", "r²SCAN+rVV10": -1.77, "rev-vdW-DF2": -1.29, "RPBE-D3": -1.74, "HSE06-D3": -1.75, "ωB97M-V": -1.74}], "agreement": {"margin": 0.05, "all methods": {"on_each_member's_sign": {"agree": 3, "disagree": 0}, "on_each_pair's_order": {"agree": 2, "disagree": 0, "too_close_to_tell": 1}}, "rev-vdW-DF2 against r²SCAN+rVV10": {"on_each_member's_sign": {"agree": 3, "disagree": 0}, "on_each_pair's_order": {"agree": 3, "disagree": 0}, "mean_difference": 0.347, "mean_absolute_difference_as_percent_of_the_mean_size": 23.3, "mean_absolute_difference_in_changes_between_members_as_percent_of_their_mean_size": 27.6}, "RPBE-D3 against r²SCAN+rVV10": {"on_each_member's_sign": {"agree": 3, "disagree": 0}, "on_each_pair's_order": {"agree": 2, "disagree": 0, "too_close_to_tell": 1}, "mean_difference": 0.0667, "mean_absolute_difference_as_percent_of_the_mean_size": 4.5, "mean_absolute_difference_in_changes_between_members_as_percent_of_their_mean_size": 7.1}, "HSE06-D3 against r²SCAN+rVV10": {"on_each_member's_sign": {"agree": 3, "disagree": 0}, "on_each_pair's_order": {"agree": 3, "disagree": 0}, "mean_difference": -0.0433, "mean_absolute_difference_as_percent_of_the_mean_size": 3.8, "mean_absolute_difference_in_changes_between_members_as_percent_of_their_mean_size": 10.2}, "ωB97M-V against r²SCAN+rVV10": {"on_each_member's_sign": {"agree": 3, "disagree": 0}, "on_each_pair's_order": {"agree": 2, "disagree": 0, "too_close_to_tell": 1}, "mean_difference": 0.137, "mean_absolute_difference_as_percent_of_the_mean_size": 9.2, "mean_absolute_difference_in_changes_between_members_as_percent_of_their_mean_size": 20.4}}}]}